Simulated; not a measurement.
{"material": "Cmcm HfSi₂(001) on Pnma GdAlO₃(001)", "family": "metals on semiconductors and insulators", "design": {"substrate": "GdAlO3", "film": "HfSi2", "fit": 1}, "method": "One abrupt interface between two stoichiometric slabs in vacuum, at 0 K, with the film strained to the substrate. Indices are on the axes of each space group's standard setting. Each crystal was relaxed beforehand in r²SCAN+rVV10 in VASP. The learned potential PET-MAD ranked its faces and endings, and with D3 chose the arrangement, and but for magnetic metals and some other magnets set the film's thinning and inner displacements and each slab's far face, which DFT holds as they are. r²SCAN+rVV10 in our DFT code (PAW, 480 eV, dipole correction) relaxed up to 6 Å on each side of the interface, and the same atoms of each slab alone, for up to three pairs of endings. The values are those of the pair with the highest work of separation less the cost of its two cuts, which is the potential's less what the bare slabs gain in DFT. Band edges are those of the unstrained bulk crystals in HSE06, plus any spin–orbit shift from r²SCAN in VASP, lined up by the atoms' potentials in each slab's middle, and followed to the interface along any field there.", "check_against_measurements": {"summary": "The barriers were compared with published measurements on 249 pairs, whatever face was measured and with a pair's two barriers related by its measured gap, and were 0.45 eV off for electrons and 0.53 for holes (root mean square), with the largest misses on wide gaps. Their differences between two substrates under one metal beat predicting none, though for electrons only narrowly without the gaps of over 5 eV, but those between two metals on one substrate didn't: they were 0.44 eV off against 0.38, though 70% of those measured at 0.2 eV or more had the right sign. The works were compared with those of 62 pairs, mostly from liquid drops on ceramics or glass and then raised by 28% (the median by which the solid metals' calculated surface energies exceed their liquids' measured surface tensions), and were 0.76 J/m² too high on average, most of all on nitrides, SiC and diamond, and their differences were worse than predicting none (1.04 against 0.54 J/m²). The dipole is unchecked. Where two metals' barriers were calculated to differ by 0.65 eV or more, the measured difference was typically a third of that, so a ranking of metals is the calculation's, and may not hold in real contacts. The 25 electron barriers that were calculated at 0.6 eV or less, with 1.5 eV or more for holes, were 0.5 eV too low on average. About a fifth of the library was added after this comparison: most of its magnets, ordered alloys and semimetals, every crystal of over 24 atoms, and those with Pr, Nd or a noble gas. Eleven electron barriers with those metals, seven of them Cr's, were then 0.77 eV off, or 0.43 without Cr on BN, which was 2.2 eV too low. Three more were stopped unfinished.", "properties": {"electron barrier": {"bar": "missed, with an error in a change of substrate of 0.63 eV, against a bar of 0.40 and 1.31 for predicting no change", "least_change_taken_as_resolved": "0.65 eV"}, "hole barrier": {"bar": "missed, with an error in a change of substrate of 0.80 eV, against a bar of 0.40 and 1.71 for predicting no change", "least_change_taken_as_resolved": "0.8 eV"}}, "failed": {"a barrier's change between two metals on one substrate": "an error of 0.44 eV, against a bar of 0.40 and 0.38 for predicting no change", "work of separation": "an error in a change of 1.04 J/m², against a bar of 0.45 and 0.54 for predicting no change"}}, "known_limit": "Against measurements of liquid metals on crystals with a gap, this method's works of separation did worse than predicting no change. They are those of ideal, clean faces, and can be many times the measured ones, above all on diamond, SiC and nitrides. Where our DFT code holds a lanthanide's 4f shell in the core, it uses pslibrary's PAW files with an added f projector. That projector was set by agreement with VASP, so a repeat in VASP isn't wholly independent.", "warnings": ["The 4f electrons of Gd are held in the core, as for a trivalent atom, by pslibrary's PAW files with an added f projector that was set by agreement with VASP.", "Nothing tests how far the two crystals would react in time, or whether this interface could be grown. Other faces, endings or oxygen contents can give very different values."], "caution": "Some of these results are doubtful; see the notes after them.", "substrate": {"formula": "GdAlO3", "space_group": "Pnma", "lattice_lengths_A": [5.278, 7.403, 5.214], "face": "(001)", "cells_in_the_ending": 1, "outer_planes_before_relaxing": "O, O at 0.4 Å, O at 1.1 Å, Gd₂Al₂ at 1.5 Å (the cut goes through a plane of O₂, and leaves it partly filled, with O)", "on_the_relaxed_bare_face": "each element's outermost atom lies at a depth of 0.0 Å for O, 0.9 Å for Gd and 1.0 Å for Al", "hse06_gap_eV": 6.84, "r2scan_rvv10_gap_without_spin_orbit_coupling_eV": 5.81, "spin_orbit_coupling_included": true, "bare_ionisation_energy_eV": 8.11, "bare_electron_affinity_eV": 1.27}, "film": {"formula": "HfSi2", "space_group": "Cmcm", "lattice_lengths_A": [3.649, 14.542, 3.638], "face": "(001)", "cells_in_the_ending": 1, "outer_planes_before_relaxing": "HfSi₂, HfSi₂ at 1.8 Å", "on_the_relaxed_bare_face": "each element's outermost atom lies at a depth of 0.0 Å for Si and 0.3 Å for Hf", "note": "The lattice lengths are the unstrained crystal's, and the bare levels the strained film's.", "bare_work_function_eV": 4.44}, "fit": "3 cells of HfSi₂(001) on 2 of GdAlO₃(001), with [310] along [110], in 78.1 Å² and 203 atoms; the film is strained by +1.8% and −3.6% in the plane and +1.0% along its normal", "values": {"electron_barrier_eV": 2.44, "hole_barrier_eV": 4.4, "work_of_separation_J_per_m2": 1.43, "shortest_distance_across_A": 2.05, "interface_dipole_eV": 0.73}, "standard_errors": {"work_of_separation_J_per_m2": 0.07, "electron_barrier_eV": 0.21, "hole_barrier_eV": 0.21, "interface_dipole_eV": 0.01, "shortest_distance_across_A": 0.12}, "definitions": {"electron_barrier_eV": "The substrate's conduction edge less the Fermi level.", "hole_barrier_eV": "The Fermi level less the substrate's valence edge.", "work_of_separation_J_per_m2": "The energy to part the interface into two relaxed slabs, with the film still strained.", "shortest_distance_across_A": "The shortest distance between an atom of the substrate and one of the film.", "interface_dipole_eV": "How far joining raises the film's levels against the substrate's, from where a common vacuum level puts them.", "standard_errors": "Rough allowances for tied endings, a field in a slab, charge in r²SCAN's bands or a semimetal's gap on the k-mesh. They aren't statistical, and leave out the method's own error."}, "search": ["the learned potential PET-MAD, with D3's dispersion, relaxed 30 placings of 2 pairs of endings, and has a work of separation of 1.49 J/m² for this one", "GdAlO₃ ends, before relaxing and in one cell of its face, in O, O at 0.4 Å, O at 1.1 Å, Gd₂Al₂ at 1.5 Å (the cut goes through a plane of O₂, and leaves it partly filled, with O)", "HfSi₂ ends, before relaxing and in one cell of its face, in HfSi₂, HfSi₂ at 1.8 Å", "the potential has no spin, and was given Y in place of Gd"], "other_endings": ["in the same DFT with GdAlO₃ ending in O₂, O at 0.7 Å, Gd₂Al₂ at 1.1 Å, O at 1.5 Å, which ranks 0.00 J/m² behind: electron barrier 2.86 eV, hole barrier 3.97 eV, dipole +0.76 eV and work of separation 1.29 J/m², with a bare ionisation energy of 7.66 eV for GdAlO₃ and Si–O nearest across (its joined cell's furthest atom, of Gd, moved 0.53 Å)", "another pair of endings ties with the first, in this ranking or in the potential's alone, so its values could have come first"], "bonding": "shortest distance across 2.05 Å (Hf–O, the film's atom first); contacts within 1.17 times their covalent radii and 0.7 Å of both atoms' shortest: Hf–O 3.8 per nm² at 2.05–2.12 Å, Si–Gd 5.1 per nm² at 2.96–3.46 Å", "structure": {"cell_A": [[5.278, 7.403, 0.0], [-5.278, 7.403, 0.0], [0.0, 0.0, 44.8]], "symbols": "O O O Gd Al Al Gd O O O O O O Gd Al Al Gd O O O O O O Gd Al Al Gd O O O O O O Gd Al Al Gd O O O O O O Gd Al Al Gd O O O O O O Gd Al Al Gd O O O O O O Gd Al Al Gd O O O O O O Gd Al Al Gd O O O O O O Gd Al Al Gd O O O O O O Gd Al Al Gd O O O O O O Gd Al Al Gd O O O O O O Gd Al Al Gd O O O O O O Gd Al Al Gd O O O O O O Gd Al Al Gd O O O Hf Si Si Hf Si Si Hf Si Si Hf Si Si Hf Si Si Hf Si Si Hf Si Si Hf Si Si Hf Si Si Hf Si Si Hf Si Si Hf Si Si Hf Si Si Hf Si Si Hf Si Si Hf Si Si Hf Si Si Hf Si Si Hf Si Si Hf Si Si Hf Si Si", "substrate_atoms": 140, "positions_from_the_learned_potential_A": [[-1.9, 7.52, 6.99], [1.69, 3.63, 7.07], [0.13, 5.65, 7.58], [-2.55, 9.39, 7.96], [4.94, 7.35, 8.02], [0.19, 3.82, 8.06], [2.46, 5.68, 7.9], [-0.11, 9.25, 8.19], [-1.51, 11.41, 8.94], [3.86, 6.98, 9.38], [1.07, 3.96, 9.64], [1.2, 7.17, 9.37], [-2.72, 9.27, 10.19], [-0.19, 12.97, 10.59], [-2.64, 7.4, 10.63], [2.64, 3.71, 10.63], [0.22, 1.84, 10.63], [2.72, 5.53, 11.08], [-1.08, 10.8, 11.67], [-1.15, 7.76, 11.79], [1.55, 3.37, 12.15], [-3.79, 7.72, 12.08], [0.08, 5.55, 12.82], [-2.42, 9.25, 13.17], [0.0, 0.0, 13.22], [0.0, 3.7, 13.22], [2.42, 5.55, 13.27], [-0.08, 9.25, 13.62], [-1.51, 11.4, 14.34], [3.77, 7.1, 14.34], [1.13, 4.0, 14.71], [1.13, 7.1, 14.71], [-2.72, 9.25, 15.43], [-0.22, 12.95, 15.78], [-2.64, 7.4, 15.83], [-2.64, 11.1, 15.83], [0.22, 1.85, 15.88], [2.72, 5.55, 16.22], [-1.13, 10.8, 16.94], [-1.13, 7.7, 16.94], [1.51, 3.4, 17.32], [-3.77, 7.7, 17.32], [0.08, 5.55, 18.04], [-2.42, 9.25, 18.38], [0.0, 0.0, 18.43], [0.0, 3.7, 18.43], [2.42, 5.55, 18.48], [-0.08, 9.25, 18.83], [-1.51, 11.45, 19.6], [3.78, 7.09, 19.6], [1.11, 4.01, 19.99], [1.15, 7.05, 19.91], [-2.7, 9.27, 20.61], [-0.23, 12.98, 20.98], [-2.62, 7.37, 21.02], [-2.63, 11.11, 21.1], [0.23, 1.86, 21.04], [2.76, 5.56, 21.57], [-1.04, 10.73, 22.22], [-1.13, 7.67, 22.17], [1.58, 3.4, 22.63], [-3.87, 7.72, 22.27], [0.27, 5.51, 23.33], [-2.58, 9.05, 23.67], [-5.13, 7.45, 23.5], [-0.0, 3.64, 23.52], [2.64, 5.44, 23.86], [-0.81, 8.05, 24.66], [-1.74, 10.96, 24.66], [2.03, 7.44, 24.6], [3.38, 7.52, 6.99], [1.69, 11.03, 7.07], [0.13, 13.05, 7.58], [2.73, 9.39, 7.96], [-0.34, 7.35, 8.02], [0.19, 11.22, 8.06], [-2.82, 5.68, 7.9], [-0.11, 1.84, 8.19], [-1.51, 4.01, 8.94], [-1.42, 6.98, 9.38], [1.07, 11.36, 9.64], [-4.08, 7.17, 9.37], [2.56, 9.27, 10.19], [-0.19, 5.56, 10.59], [2.64, 7.4, 10.63], [-2.63, 3.71, 10.63], [0.22, 9.24, 10.63], [-2.56, 5.53, 11.08], [-1.08, 3.4, 11.67], [4.13, 7.76, 11.79], [1.55, 10.77, 12.15], [1.49, 7.72, 12.08], [0.08, 12.95, 12.82], [2.85, 9.25, 13.17], [0.0, 7.4, 13.22], [-0.0, 11.1, 13.22], [-2.85, 5.55, 13.27], [-0.08, 1.85, 13.62], [-1.51, 4.0, 14.34], [-1.51, 7.1, 14.34], [1.13, 11.4, 14.71], [-4.15, 7.1, 14.71], [2.56, 9.25, 15.43], [-0.22, 5.55, 15.78], [2.64, 7.4, 15.83], [2.64, 11.1, 15.83], [0.22, 9.25, 15.88], [-2.56, 5.55, 16.22], [-1.13, 3.4, 16.94], [4.15, 7.7, 16.94], [1.51, 10.8, 17.32], [1.51, 7.7, 17.32], [0.08, 12.95, 18.04], [2.85, 9.25, 18.38], [0.0, 7.4, 18.43], [-0.0, 11.1, 18.43], [-2.85, 5.55, 18.48], [-0.08, 1.85, 18.83], [-1.53, 4.05, 19.54], [-1.5, 7.07, 19.56], [1.09, 11.42, 20.01], [-4.12, 7.04, 19.87], [2.55, 9.31, 20.61], [-0.25, 5.55, 20.96], [2.61, 7.43, 21.04], [-2.64, 3.73, 21.05], [0.16, 9.28, 21.03], [-2.55, 5.54, 21.56], [-1.08, 3.43, 22.07], [4.06, 7.71, 22.25], [1.52, 10.86, 22.79], [1.39, 7.96, 22.34], [-0.09, 12.99, 23.39], [2.9, 9.26, 23.61], [0.27, 7.29, 23.54], [-0.1, 11.17, 23.77], [-2.84, 5.39, 23.96], [0.0, 1.82, 23.89], [-1.39, 3.79, 24.7], [-3.79, 7.31, 24.7], [2.63, 7.99, 37.51], [-2.64, 10.11, 37.81], [-0.88, 13.29, 37.54], [-0.89, 11.11, 35.86], [-0.89, 1.47, 35.79], [2.63, 5.86, 35.82], [2.63, 7.98, 33.95], [-2.65, 10.37, 33.96], [-0.89, 13.25, 33.94], [-0.89, 11.15, 32.13], [-0.89, 1.4, 32.13], [2.63, 5.88, 32.13], [2.62, 7.99, 30.29], [-2.65, 10.36, 30.27], [-0.9, 13.26, 30.31], [-0.85, 11.12, 28.41], [-0.91, 1.43, 28.43], [2.65, 5.86, 28.42], [2.56, 7.92, 26.62], [-2.42, 10.29, 26.36], [-0.89, 13.31, 26.71], [-4.41, 7.99, 37.51], [0.87, 10.11, 37.81], [-2.64, 5.89, 37.54], [2.63, 11.11, 35.86], [-2.65, 8.87, 35.79], [0.87, 13.27, 35.82], [-4.41, 7.98, 33.95], [0.87, 10.37, 33.96], [-2.65, 5.85, 33.94], [-2.65, 3.75, 32.13], [-2.65, 8.8, 32.13], [0.87, 13.28, 32.13], [-4.42, 8.0, 30.3], [0.87, 10.33, 30.3], [-2.65, 5.88, 30.33], [-2.66, 3.74, 28.48], [-2.65, 8.86, 28.46], [0.86, 13.36, 28.39], [-4.35, 8.13, 26.58], [1.01, 10.44, 26.28], [-2.58, 5.88, 26.88], [-0.89, 7.99, 37.51], [-0.89, 2.71, 37.81], [0.88, 5.89, 37.54], [0.87, 3.71, 35.86], [0.87, 8.87, 35.79], [-0.89, 5.86, 35.82], [-0.89, 7.98, 33.95], [-0.89, 2.97, 33.96], [0.87, 5.85, 33.94], [0.87, 3.75, 32.13], [0.87, 8.8, 32.13], [-0.89, 5.88, 32.13], [-0.88, 8.0, 30.3], [-0.88, 2.92, 30.27], [0.88, 5.84, 30.32], [0.85, 3.65, 28.33], [0.9, 8.92, 28.41], [-0.86, 5.86, 28.5], [-0.86, 8.01, 26.7], [-1.27, 2.88, 26.31], [0.84, 5.78, 26.77]], "relaxed_positions_A": [[-1.9, 7.52, 6.99], [1.69, 3.63, 7.07], [0.13, 5.65, 7.58], [-2.55, 9.39, 7.96], [4.94, 7.35, 8.02], [0.19, 3.82, 8.06], [2.46, 5.68, 7.9], [-0.11, 9.25, 8.19], [-1.51, 11.41, 8.94], [3.86, 6.98, 9.38], [1.07, 3.96, 9.64], [1.2, 7.17, 9.37], [-2.72, 9.27, 10.19], [-0.19, 12.97, 10.59], [-2.64, 7.4, 10.63], [2.64, 3.71, 10.63], [0.22, 1.84, 10.63], [2.72, 5.53, 11.08], [-1.08, 10.8, 11.67], [-1.15, 7.76, 11.79], [1.55, 3.37, 12.15], [-3.79, 7.72, 12.08], [0.08, 5.55, 12.82], [-2.42, 9.25, 13.17], [0.0, 0.0, 13.22], [0.0, 3.7, 13.22], [2.42, 5.55, 13.27], [-0.08, 9.25, 13.62], [-1.51, 11.4, 14.34], [3.77, 7.1, 14.34], [1.13, 4.0, 14.71], [1.13, 7.1, 14.71], [-2.72, 9.25, 15.43], [-0.22, 12.95, 15.78], [-2.64, 7.4, 15.83], [-2.64, 11.1, 15.83], [0.22, 1.85, 15.88], [2.72, 5.55, 16.22], [-1.13, 10.8, 16.94], [-1.13, 7.7, 16.94], [1.51, 3.4, 17.32], [-3.77, 7.7, 17.32], [0.08, 5.55, 18.04], [-2.42, 9.25, 18.38], [0.0, 0.0, 18.43], [0.0, 3.7, 18.43], [2.42, 5.55, 18.48], [-0.08, 9.25, 18.83], [-1.53, 11.44, 19.51], [3.79, 7.12, 19.61], [1.13, 3.97, 19.97], [1.15, 7.09, 19.91], [-2.67, 9.26, 20.65], [-0.25, 12.99, 20.95], [-2.59, 7.39, 21.08], [-2.61, 11.1, 21.07], [0.25, 1.81, 21.08], [2.68, 5.57, 21.52], [-0.98, 10.93, 21.94], [-1.14, 7.69, 22.32], [1.63, 3.39, 22.7], [-3.81, 7.67, 22.38], [0.22, 5.46, 23.32], [-2.68, 9.04, 24.0], [-5.15, 7.43, 23.52], [-0.08, 3.62, 23.53], [2.67, 5.25, 23.86], [-1.1, 7.39, 24.84], [-1.39, 10.8, 24.47], [1.91, 7.24, 24.77], [3.38, 7.52, 6.99], [1.69, 11.03, 7.07], [0.13, 13.05, 7.58], [2.73, 9.39, 7.96], [-0.34, 7.35, 8.02], [0.19, 11.22, 8.06], [-2.82, 5.68, 7.9], [-0.11, 1.84, 8.19], [-1.51, 4.01, 8.94], [-1.42, 6.98, 9.38], [1.07, 11.36, 9.64], [-4.08, 7.17, 9.37], [2.56, 9.27, 10.19], [-0.19, 5.56, 10.59], [2.64, 7.4, 10.63], [-2.63, 3.71, 10.63], [0.22, 9.24, 10.63], [-2.56, 5.53, 11.08], [-1.08, 3.4, 11.67], [4.13, 7.76, 11.79], [1.55, 10.77, 12.15], [1.49, 7.72, 12.08], [0.08, 12.95, 12.82], [2.85, 9.25, 13.17], [0.0, 7.4, 13.22], [0.0, 11.1, 13.22], [-2.85, 5.55, 13.27], [-0.08, 1.85, 13.62], [-1.51, 4.0, 14.34], [-1.51, 7.1, 14.34], [1.13, 11.4, 14.71], [-4.15, 7.1, 14.71], [2.56, 9.25, 15.43], [-0.22, 5.55, 15.78], [2.64, 7.4, 15.83], [2.64, 11.1, 15.83], [0.22, 9.25, 15.88], [-2.56, 5.55, 16.22], [-1.13, 3.4, 16.94], [4.15, 7.7, 16.94], [1.51, 10.8, 17.32], [1.51, 7.7, 17.32], [0.08, 12.95, 18.04], [2.85, 9.25, 18.38], [0.0, 7.4, 18.43], [0.0, 11.1, 18.43], [-2.85, 5.55, 18.48], [-0.08, 1.85, 18.83], [-1.52, 4.02, 19.52], [-1.47, 7.09, 19.61], [1.13, 11.42, 19.97], [-4.1, 7.09, 19.88], [2.53, 9.29, 20.64], [-0.19, 5.53, 20.99], [2.6, 7.44, 21.12], [-2.62, 3.7, 21.06], [0.16, 9.21, 21.05], [-2.52, 5.52, 21.54], [-1.03, 3.42, 21.99], [4.05, 7.71, 22.3], [1.5, 10.76, 22.81], [1.39, 7.91, 22.46], [-0.15, 13.01, 23.36], [2.89, 9.23, 23.88], [0.27, 7.21, 23.69], [-0.08, 11.24, 23.45], [-2.49, 5.65, 23.94], [0.01, 1.83, 23.89], [-1.54, 3.83, 24.54], [-4.01, 7.2, 24.89], [2.43, 7.34, 37.83], [-2.85, 9.46, 38.12], [-1.08, 12.64, 37.86], [-1.09, 10.46, 36.18], [-1.09, 0.82, 36.11], [2.43, 5.21, 36.14], [2.43, 7.33, 34.27], [-2.85, 9.72, 34.28], [-1.09, 12.6, 34.26], [-1.09, 10.5, 32.45], [-1.09, 0.74, 32.45], [2.43, 5.23, 32.45], [2.42, 7.35, 30.62], [-2.85, 9.67, 30.6], [-1.1, 12.6, 30.59], [-1.08, 10.48, 28.75], [-1.11, 0.69, 28.76], [2.4, 5.25, 28.72], [2.38, 7.32, 26.84], [-2.83, 9.6, 26.9], [-1.12, 12.62, 26.98], [-4.61, 7.34, 37.83], [0.67, 9.46, 38.12], [-2.84, 5.23, 37.86], [2.43, 10.46, 36.18], [-2.85, 8.22, 36.11], [0.67, 12.61, 36.14], [-4.61, 7.33, 34.27], [0.67, 9.72, 34.28], [-2.85, 5.19, 34.26], [-2.85, 3.09, 32.45], [-2.85, 8.15, 32.45], [0.67, 12.63, 32.45], [-4.61, 7.35, 30.62], [0.67, 9.67, 30.61], [-2.84, 5.2, 30.59], [-2.83, 3.05, 28.77], [-2.86, 8.15, 28.75], [0.68, 12.66, 28.72], [-4.56, 7.34, 26.86], [0.69, 9.63, 26.77], [-2.84, 5.15, 27.02], [-1.09, 7.34, 37.83], [-1.09, 2.05, 38.12], [0.67, 5.23, 37.86], [0.67, 3.06, 36.18], [0.67, 8.22, 36.11], [-1.09, 5.21, 36.14], [-1.09, 7.33, 34.27], [-1.09, 2.31, 34.28], [0.67, 5.19, 34.26], [0.67, 3.09, 32.45], [0.67, 8.15, 32.45], [-1.09, 5.23, 32.45], [-1.08, 7.36, 30.59], [-1.09, 2.24, 30.61], [0.67, 5.19, 30.58], [0.64, 3.02, 28.74], [0.7, 8.23, 28.72], [-1.06, 5.22, 28.7], [-1.07, 7.37, 26.91], [-1.11, 2.03, 26.83], [0.71, 5.11, 26.92]], "largest_force_eV_per_A": 0.078}, "notes_on_the_results": {"warnings": ["GdAlO₃'s bare levels, and so the dipole, are those of its partly filled plane, and may be far from a real surface's. So may the line-up, where the crystals hardly bond.", "The joined cell has rearranged, moving an atom of O in GdAlO₃ by 2.3 Å, and another search could end elsewhere.", "The crystals have begun to react or mix, and the values include that. These atoms have lost at least half of their shortest bonds to their own crystal, and are bonded to the other: 1 O of GdAlO₃ (from Al to Hf)."]}, "run_times": ["structure search with the learned potential PET-MAD and D3 (203 atoms): 648 s on 16 vCPUs (AMD EPYC).", "r²SCAN+rVV10 potentials and edges of a bulk crystal in our DFT code (20 atoms): 5 s on 16 vCPUs (AMD EPYC).", "HSE06 band edges of a bulk crystal in our DFT code (20 atoms): 28 s on 16 vCPUs (AMD EPYC).", "r²SCAN+rVV10 relaxation of a slab in our DFT code, 6 runs (140 to 203 atoms): 924 to 4,325 s each on 16 vCPUs (AMD EPYC, Intel Xeon).", "r²SCAN+rVV10 single point of a slab in our DFT code, 4 runs (140 to 203 atoms): 253 to 4,191 s each on 16 vCPUs (AMD EPYC, Intel Xeon).", "r²SCAN+rVV10 relaxation of a slab in our DFT code (63 atoms): 44 s on 16 vCPUs (AMD EPYC).", "r²SCAN+rVV10 single point of a slab in our DFT code (63 atoms): 62 s on 16 vCPUs (Intel Xeon)."]}